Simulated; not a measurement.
{"material": "P6₃mc GaN(10-10) on P6₃/mmc GaS(0001)", "family": "junctions of semiconductors and insulators", "design": {"substrate": "GaS", "film": "GaN", "fit": 1}, "method": "One abrupt interface between two stoichiometric slabs in vacuum, at 0 K, with the film strained to the substrate. Indices are on the axes of each space group's standard setting. Each crystal was relaxed beforehand in r²SCAN+rVV10 in VASP. The learned potential PET-MAD ranked its faces and endings, and with D3 chose the arrangement, and but for magnetic metals and some other magnets set the film's thinning and inner displacements and each slab's far face, which DFT holds as they are. r²SCAN+rVV10 in our DFT code (PAW, 480 eV, dipole correction) relaxed up to 6 Å on each side of the interface, and the same atoms of each slab alone, for up to three pairs of endings. The values are those of the pair with the highest work of separation less the cost of its two cuts, which is the potential's less what the bare slabs gain in DFT. Band edges are those of the unstrained bulk crystals in HSE06, plus any spin–orbit shift from r²SCAN in VASP, lined up by the atoms' potentials in each slab's middle, and followed to the interface along any field there.", "check_against_measurements": {"summary": "The valence offsets were compared with published measurements on 103 pairs, whatever face was measured, and the conduction offsets on 40, many of them derived from measured gaps. They were 0.91 and 0.93 eV off (root mean square). Half of the valence offsets were within 0.38 eV, but 19 missed by over 1 eV, and the worst by 3.9 eV. Sorted afterwards, those with a face that is said to be made neutral by a partly filled plane, or with a warning of a field, did no better than predicting no change, and those with a gap of over 6 eV were about 1.2 eV off. The work and the dipole are unchecked. About a fifth of the library was added after this comparison: most of its magnets, ordered alloys and semimetals, every crystal of over 24 atoms, and those with Pr, Nd or a noble gas.", "properties": {"valence offset": {"bar": "missed, with a mean error in a change of 0.92 eV, against a bar of 0.35 and 1.76 for predicting no change", "least_change_taken_as_resolved": "0.95 eV"}, "conduction offset": {"bar": "missed, with a mean error in a change of 0.70 eV, against a bar of 0.35 and 1.42 for predicting no change", "least_change_taken_as_resolved": "0.95 eV"}}}, "warnings": ["Nothing tests how far the two crystals would react in time, or whether this interface could be grown. Other faces, endings or oxygen contents can give very different values."], "substrate": {"formula": "GaS", "space_group": "P6_3/mmc", "lattice_lengths_A": [3.578, 3.578, 15.471], "face": "(0001)", "cells_in_the_ending": 1, "outer_planes_before_relaxing": "S, Ga at 1.1 Å", "on_the_relaxed_bare_face": "each element's outermost atom lies at a depth of 0.0 Å for S and 1.1 Å for Ga", "hse06_gap_eV": 2.28, "r2scan_rvv10_gap_without_spin_orbit_coupling_eV": 1.82, "spin_orbit_coupling_included": true, "bare_ionisation_energy_eV": 6.06, "bare_electron_affinity_eV": 3.79}, "film": {"formula": "GaN", "space_group": "P6_3mc", "lattice_lengths_A": [3.182, 3.182, 5.183], "face": "(10-10)", "cells_in_the_ending": 1, "outer_planes_before_relaxing": "GaN, GaN at 0.9 Å, GaN at 2.8 Å", "on_the_relaxed_bare_face": "each element's outermost atom lies at a depth of 0.0 Å for N and 0.3 Å for Ga", "note": "The lattice lengths are the unstrained crystal's, and the bare levels the strained film's.", "hse06_gap_eV": 3.2, "r2scan_rvv10_gap_without_spin_orbit_coupling_eV": 2.32, "spin_orbit_coupling_included": true, "bare_ionisation_energy_eV": 6.61, "bare_electron_affinity_eV": 3.41}, "fit": "2 cells of GaN(10-10) on 3 of GaS(0001), with [1-213] along [1-100], in 33.3 Å² and 92 atoms; the film is strained by +3.6% and −2.6% in the plane and +0.1% along its normal", "values": {"valence_offset_eV": -0.29, "conduction_offset_eV": 0.63, "work_of_separation_J_per_m2": 0.37, "shortest_distance_across_A": 3.2, "interface_dipole_eV": 0.26, "alignment": "straddling (type I), with the lower conduction edge in GaS and the higher valence edge in GaS"}, "standard_errors": {}, "definitions": {"valence_offset_eV": "The film's valence edge less the substrate's.", "conduction_offset_eV": "The film's conduction edge less the substrate's.", "work_of_separation_J_per_m2": "The energy to part the interface into two relaxed slabs, with the film still strained.", "shortest_distance_across_A": "The shortest distance between an atom of the substrate and one of the film.", "interface_dipole_eV": "How far joining raises the film's levels against the substrate's, from where a common vacuum level puts them."}, "search": ["the learned potential PET-MAD, with D3's dispersion, relaxed 32 placings, and has a work of separation of 0.39 J/m² for this one", "GaS ends, before relaxing and in one cell of its face, in S, Ga at 1.1 Å", "GaN ends, before relaxing and in one cell of its face, in GaN, GaN at 0.9 Å, GaN at 2.8 Å"], "other_endings": [], "bonding": "shortest distance across 3.20 Å (N–S, the film's atom first); contacts within 1.17 times their covalent radii and 0.7 Å of both atoms' shortest: none", "structure": {"cell_A": [[0.0, 6.198, 0.0], [-5.368, -3.099, 0.0], [0.0, 0.0, 53.76]], "symbols": "S Ga Ga S S Ga Ga S S Ga Ga S S Ga Ga S S Ga Ga S S Ga Ga S S Ga Ga S S Ga Ga S S Ga Ga S Ga N Ga N Ga N Ga N Ga N Ga N Ga N Ga N Ga N Ga N Ga N Ga N Ga N Ga N Ga N Ga N Ga N Ga N Ga N Ga N Ga N Ga N Ga N Ga N Ga N Ga N Ga N Ga N", "substrate_atoms": 36, "positions_from_the_learned_potential_A": [[-3.58, 2.07, 6.75], [-1.79, 1.04, 7.84], [-1.79, 1.03, 10.28], [-3.58, 2.07, 11.36], [-1.79, 1.03, 14.51], [-3.58, 2.07, 15.58], [-3.58, 2.07, 18.02], [-1.79, 1.03, 19.09], [-3.58, 2.07, 22.24], [-1.78, 1.03, 23.33], [-1.8, 1.03, 25.79], [-3.58, 2.07, 26.8], [-5.37, -1.03, 6.75], [-3.58, -2.06, 7.84], [-3.58, 4.13, 10.28], [-5.37, -1.03, 11.36], [-3.58, -2.07, 14.51], [-5.37, -1.03, 15.58], [-5.37, -1.03, 18.02], [-3.58, -2.07, 19.09], [-5.37, -1.03, 22.24], [-3.58, -2.06, 23.31], [-3.57, 4.13, 25.74], [-5.36, -1.02, 26.84], [-1.79, -1.03, 6.75], [-0.0, 4.13, 7.84], [-5.37, 1.03, 10.28], [-1.79, 5.16, 11.36], [-5.37, 1.03, 14.51], [-1.79, 5.16, 15.58], [-1.79, 5.16, 18.02], [-5.37, 1.03, 19.09], [-1.79, 5.16, 22.24], [-0.01, 4.13, 23.31], [-0.01, 4.15, 25.75], [-1.8, 5.15, 26.86], [-3.99, 1.28, 46.74], [-4.89, -0.27, 47.01], [-1.21, 3.01, 46.2], [-2.2, 1.29, 46.12], [-5.26, 2.2, 44.23], [-0.88, 3.59, 44.29], [-2.56, 3.78, 43.36], [-3.55, 2.05, 43.34], [-3.91, 1.44, 41.52], [-4.9, -0.28, 41.53], [-1.22, 2.99, 40.59], [-2.22, 1.27, 40.58], [-5.25, 2.22, 38.76], [-0.88, 3.6, 38.77], [-2.57, 3.76, 37.83], [-3.56, 2.05, 37.82], [-3.91, 1.44, 36.0], [-4.9, -0.28, 36.01], [-1.22, 2.99, 35.07], [-2.22, 1.27, 35.06], [-5.24, 2.23, 33.23], [-0.87, 3.6, 33.25], [-2.58, 3.75, 32.36], [-3.56, 2.04, 32.31], [-3.89, 1.46, 30.4], [-4.88, -0.25, 30.47], [-1.3, 2.84, 29.83], [-2.2, 1.28, 29.6], [-1.31, -0.27, 46.74], [-2.21, 4.38, 47.01], [-3.9, -1.64, 46.2], [-4.88, 2.84, 46.12], [-2.58, 0.65, 44.23], [-3.56, -1.06, 44.29], [-5.24, -0.87, 43.36], [-0.87, 0.5, 43.34], [-1.23, -0.11, 41.52], [-2.22, 4.37, 41.53], [-3.91, -1.66, 40.59], [-4.9, 2.82, 40.58], [-2.57, 0.67, 38.76], [-3.56, -1.05, 38.77], [-5.25, -0.88, 37.83], [-0.88, 0.5, 37.82], [-1.23, -0.11, 36.0], [-2.22, 4.37, 36.01], [-3.91, -1.66, 35.07], [-4.9, 2.82, 35.06], [-2.56, 0.68, 33.23], [-3.55, -1.05, 33.25], [-5.26, -0.9, 32.36], [-0.88, 0.49, 32.31], [-1.21, -0.09, 30.4], [-2.2, 4.39, 30.46], [-3.99, -1.8, 29.84], [-4.89, 2.84, 29.6]], "relaxed_positions_A": [[-3.58, 2.07, 6.75], [-1.79, 1.04, 7.84], [-1.79, 1.03, 10.28], [-3.58, 2.07, 11.36], [-1.79, 1.03, 14.51], [-3.58, 2.07, 15.58], [-3.58, 2.07, 18.02], [-1.79, 1.03, 19.09], [-3.58, 2.07, 22.24], [-1.78, 1.03, 23.33], [-1.8, 1.03, 25.78], [-3.58, 2.07, 26.8], [-5.37, -1.03, 6.75], [-3.58, -2.06, 7.84], [-3.58, 4.13, 10.28], [-5.37, -1.03, 11.36], [-3.58, -2.07, 14.51], [-5.37, -1.03, 15.58], [-5.37, -1.03, 18.02], [-3.58, -2.07, 19.09], [-5.37, -1.03, 22.24], [-3.58, -2.06, 23.3], [-3.57, 4.13, 25.73], [-5.35, -1.02, 26.83], [-1.79, -1.03, 6.75], [-0.0, 4.13, 7.84], [-5.37, 1.03, 10.28], [-1.79, 5.16, 11.36], [-5.37, 1.03, 14.51], [-1.79, 5.16, 15.58], [-1.79, 5.16, 18.02], [-5.37, 1.03, 19.09], [-1.79, 5.16, 22.24], [-0.0, 4.13, 23.31], [-0.0, 4.15, 25.74], [-1.8, 5.15, 26.85], [-3.99, 1.28, 46.75], [-4.89, -0.27, 47.01], [-1.21, 3.01, 46.21], [-2.2, 1.29, 46.13], [-5.26, 2.2, 44.24], [-0.88, 3.59, 44.3], [-2.56, 3.78, 43.37], [-3.55, 2.05, 43.35], [-3.91, 1.44, 41.53], [-4.9, -0.28, 41.54], [-1.22, 2.99, 40.6], [-2.22, 1.27, 40.59], [-5.25, 2.21, 38.77], [-0.88, 3.59, 38.78], [-2.57, 3.76, 37.84], [-3.56, 2.05, 37.83], [-3.91, 1.44, 36.01], [-4.9, -0.28, 36.02], [-1.22, 2.99, 35.08], [-2.22, 1.27, 35.07], [-5.24, 2.23, 33.24], [-0.87, 3.6, 33.26], [-2.58, 3.75, 32.36], [-3.56, 2.04, 32.32], [-3.89, 1.46, 30.41], [-4.89, -0.25, 30.48], [-1.3, 2.84, 29.83], [-2.21, 1.28, 29.61], [-1.31, -0.27, 46.75], [-2.21, 4.38, 47.01], [-3.9, -1.64, 46.21], [-4.88, 2.84, 46.13], [-2.58, 0.65, 44.24], [-3.56, -1.06, 44.3], [-5.24, -0.87, 43.37], [-0.87, 0.5, 43.35], [-1.23, -0.11, 41.53], [-2.22, 4.37, 41.54], [-3.91, -1.66, 40.6], [-4.9, 2.82, 40.59], [-2.57, 0.66, 38.77], [-3.56, -1.05, 38.78], [-5.25, -0.89, 37.84], [-0.88, 0.5, 37.83], [-1.23, -0.11, 36.01], [-2.22, 4.37, 36.02], [-3.91, -1.66, 35.08], [-4.9, 2.82, 35.07], [-2.56, 0.68, 33.24], [-3.56, -1.05, 33.25], [-5.26, -0.9, 32.37], [-0.88, 0.49, 32.32], [-1.22, -0.09, 30.41], [-2.21, 4.39, 30.47], [-4.0, -1.8, 29.84], [-4.89, 2.84, 29.61]], "largest_force_eV_per_A": 0.03}, "run_times": ["structure search with the learned potential PET-MAD and D3 (92 atoms): 159 s on 16 vCPUs (AMD EPYC).", "r²SCAN+rVV10 potentials and edges of a bulk crystal in our DFT code, 2 runs (4 to 8 atoms): 5 to 6 s each on 16 vCPUs (AMD EPYC, Intel Xeon).", "HSE06 band edges of a bulk crystal in our DFT code, 2 runs (4 to 8 atoms): 5 to 9 s each on 16 vCPUs (AMD EPYC, Intel Xeon).", "r²SCAN+rVV10 relaxation of a slab in our DFT code, 3 runs (36 to 92 atoms): 21 to 146 s each on 16 vCPUs (AMD EPYC).", "r²SCAN+rVV10 single point of a slab in our DFT code, 3 runs (36 to 92 atoms): 9 to 75 s each on 16 vCPUs (AMD EPYC)."]}